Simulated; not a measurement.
{"material": "amorphous Si₉₃Mg₇ oxynitride with 24% N", "family": "silicate, aluminate and oxynitride glasses", "design": {"Al": 0, "Mg": 7, "Sr": 0, "La": 0, "Y": 0, "Sc": 0, "Ta": 0, "Ti": 0, "nitrogen": 24}, "nominal_atomic_percent": {"Si": 34.15, "Mg": 2.57, "O": 48.09, "N": 15.19}, "method": "One small cell of this glass, which a learned potential quenched from the melt. r²SCAN in the DFT code relaxed the atoms without spin, in a cell whose volume the potential had set, and HSE06 was run on the result. A gap lies between a cell's highest filled and lowest empty levels at Γ, so tail and defect states count. The formation energy is from the elements' crystals and O₂ and N₂ molecules, with no correction. The quench is many orders of magnitude faster than any real melt's, and the glass has no hydrogen or pores, so a deposited film may be denser or lighter. This composition may crystallise, unmix or lose nitrogen when it is really melted.", "check_against_measurements": "None of these values has been checked against measurements.", "atoms_in_the_cell": {"Mg": 2, "N": 12, "O": 38, "Si": 27}, "shows_crystalline_order": false, "formation_energy_ev_per_atom": -2.396, "r2scan_gap_ev": 3.315, "hse06_gap_ev": 4.23, "relaxation": {"converged": true, "steps": 8, "energy_change_ev": -0.146, "largest_force_left_ev_per_angstrom": 0.033}, "structure_from_the_learned_potential": {"cubic_cell_side_angstrom": 10.141, "positions_angstrom": {"Mg": [[5.7, 6.977, 2.65], [3.362, 5.024, 8.665]], "N": [[9.924, 7.43, 9.551], [6.083, 5.229, 1.601], [4.125, 9.228, 9.189], [1.995, 3.578, 8.169], [9.758, 4.888, 8.557], [7.198, 0.895, 7.355], [0.514, 2.819, 0.463], [5.014, 5.008, 6.488], [1.196, 8.159, 1.661], [9.409, 2.415, 7.929], [4.903, 4.212, 3.759], [7.172, 7.691, 3.829]], "O": [[7.616, 5.672, 6.994], [7.661, 4.051, 3.52], [9.48, 4.283, 5.713], [4.887, 8.478, 3.884], [1.762, 5.232, 1.498], [5.385, 7.784, 6.173], [6.897, 8.828, 8.825], [6.848, 3.467, 8.035], [1.085, 2.112, 6.024], [2.281, 0.795, 0.071], [7.584, 8.628, 6.187], [3.472, 2.976, 5.834], [3.224, 6.742, 5.097], [3.06, 1.144, 7.695], [6.355, 0.129, 4.858], [9.431, 5.16, 1.045], [8.697, 7.969, 1.693], [9.391, 6.206, 3.801], [5.404, 5.385, 8.979], [9.345, 9.323, 7.803], [6.065, 2.634, 5.641], [2.806, 6.854, 9.981], [3.545, 6.81, 7.696], [8.566, 1.806, 5.314], [5.643, 7.504, 0.532], [9.824, 8.841, 3.805], [7.625, 6.127, 9.619], [6.114, 2.497, 1.902], [2.295, 9.016, 4.006], [4.723, 1.758, 9.76], [5.996, 10.096, 0.865], [7.449, 1.83, 9.914], [0.114, 3.821, 3.122], [1.038, 0.661, 2.416], [10.036, 6.873, 6.86], [1.692, 8.555, 8.107], [9.92, 10.09, 0.358], [3.412, 7.052, 2.48]], "Si": [[9.905, 8.485, 0.736], [6.208, 5.967, 0.189], [0.485, 4.182, 1.564], [3.542, 0.747, 9.194], [6.057, 1.573, 0.598], [0.877, 1.11, 0.827], [6.3, 4.904, 7.609], [7.742, 2.153, 8.36], [7.732, 9.423, 7.553], [9.194, 5.911, 9.79], [2.219, 6.805, 1.391], [0.441, 3.377, 8.86], [6.361, 8.581, 5.009], [0.148, 8.047, 8.001], [3.419, 7.87, 3.933], [5.697, 8.943, 9.893], [2.434, 2.472, 6.943], [4.348, 6.582, 6.264], [9.087, 4.631, 3.934], [6.989, 1.332, 5.698], [8.725, 7.682, 3.343], [1.04, 9.267, 3.018], [3.046, 7.968, 8.755], [4.845, 3.682, 5.298], [6.152, 3.976, 2.702], [9.228, 5.464, 7.024], [9.692, 2.5, 6.236]]}}, "structure_relaxed_by_dft": {"cubic_cell_side_angstrom": 10.141, "positions_angstrom": {"Mg": [[5.71, 6.984, 2.66], [3.417, 4.968, 8.539]], "N": [[9.947, 7.412, 9.567], [6.146, 5.26, 1.611], [4.13, 9.247, 9.187], [1.974, 3.539, 8.139], [9.731, 4.87, 8.579], [7.19, 0.89, 7.36], [0.512, 2.821, 0.47], [4.979, 4.989, 6.524], [1.197, 8.178, 1.668], [9.415, 2.385, 7.94], [4.917, 4.272, 3.773], [7.186, 7.67, 3.848]], "O": [[7.607, 5.651, 6.976], [7.671, 4.085, 3.537], [9.492, 4.284, 5.724], [4.884, 8.456, 3.872], [1.715, 5.252, 1.45], [5.404, 7.785, 6.17], [6.92, 8.845, 8.846], [6.853, 3.459, 8.056], [1.072, 2.062, 6.005], [2.24, 0.822, 10.133], [7.606, 8.637, 6.194], [3.446, 2.989, 5.805], [3.236, 6.747, 5.117], [3.116, 1.147, 7.652], [6.345, 0.127, 4.852], [9.372, 5.135, 1.061], [8.7, 7.92, 1.683], [9.429, 6.219, 3.78], [5.421, 5.364, 8.989], [9.36, 9.333, 7.825], [6.045, 2.635, 5.638], [2.81, 6.882, 9.995], [3.564, 6.824, 7.706], [8.548, 1.817, 5.315], [5.619, 7.513, 0.509], [9.81, 8.886, 3.769], [7.623, 6.184, 9.589], [6.09, 2.515, 1.915], [2.283, 8.997, 4.024], [4.718, 1.752, 9.772], [5.997, 10.098, 0.883], [7.441, 1.837, 9.932], [0.128, 3.827, 3.121], [1.098, 0.676, 2.41], [10.006, 6.862, 6.88], [1.698, 8.538, 8.099], [9.915, 10.085, 0.378], [3.381, 7.016, 2.508]], "Si": [[9.904, 8.476, 0.746], [6.216, 5.982, 0.188], [0.457, 4.188, 1.565], [3.543, 0.764, 9.171], [6.05, 1.577, 0.623], [0.88, 1.105, 0.829], [6.303, 4.886, 7.609], [7.734, 2.137, 8.376], [7.742, 9.421, 7.554], [9.176, 5.91, 9.808], [2.205, 6.82, 1.398], [0.435, 3.363, 8.862], [6.379, 8.58, 5.004], [0.147, 8.036, 8.012], [3.418, 7.859, 3.937], [5.705, 8.961, 9.9], [2.424, 2.444, 6.908], [4.366, 6.594, 6.269], [9.101, 4.648, 3.93], [6.969, 1.332, 5.703], [8.729, 7.693, 3.346], [1.058, 9.281, 3.023], [3.06, 7.976, 8.767], [4.831, 3.684, 5.279], [6.149, 4.007, 2.715], [9.221, 5.441, 7.031], [9.683, 2.462, 6.247]]}}, "run_times": ["a learned potential's quench at 7 K/ps in LAMMPS, 4 melts to a run, 4 runs (397 to 403 atoms): 3,642 to 3,719 s each on 4 vCPUs (AMD EPYC).", "a learned potential's quench of 6 small cells in LAMMPS (79 atoms): 256 s on 4 vCPUs (AMD EPYC).", "r²SCAN relaxation, 6 runs (79 atoms): 18 to 64 s each on 16 vCPUs (AMD EPYC, Intel Xeon).", "r²SCAN single point, 6 runs (79 atoms): 6 to 10 s each on 16 vCPUs (AMD EPYC).", "HSE06 single point, 6 runs (79 atoms): 22 to 113 s each on 16 vCPUs (AMD EPYC, Intel Xeon)."]}